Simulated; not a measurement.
{"formula": "Ta2S3", "space_group": "P6_322", "property": "magnetic ground state among collinear orders", "method": {"name": "r²SCAN", "program": "dft", "known_error": "On insulators without a U in our tests, it told rightly whether a magnet has a net moment or is an antiferromagnet in 124 of 135, missed measured ordered moments by 0.4 μB on average, and gave an order to 9 of 22 that really have none. Its competing phases and elements may have used one too. Put on one zero, their energies agreed within 0.13 meV per atom in nine of ten, but about one magnetic run in fifty ended in another state."}, "notes": ["The moments are spins alone, and a site's is that within a sphere whose radius is about 0.4 of its atom's shortest bond.", "A label such as Ta2 counts that element's sites, in the structure's order.", "The values with spin–orbit coupling rest on a further run, with no atom moved and the spins started along c. All the others leave it out.", "The magnetic orders were compared without spin–orbit coupling, which is strong on Ta, and can change which is lowest."], "caution": "Some of these results are doubtful; see the notes after them.", "values": {"magnetic_order": "antiferromagnetic", "kind_of_order_is_decided_in_this_method": true, "net_moment_μB_per_formula_unit": 0.0, "site_moments_μB": {"Ta2": [0.89, -0.89], "Ta3": [0.05, -0.05]}, "with_spin_orbit": {"sizes_of_spin_moments_μB": {"Ta": {"from": 0.0, "to": 0.87}}}, "without_it_on_the_same_k_points": {"sizes_of_spin_moments_μB": {"Ta": {"from": 0.0, "to": 0.89}}}, "list_of_orders": [{"order": "the ground state's order (spins opposed in none of the Ta2–Ta2 pairs at 5.77 Å and all at 7.14 Å)", "energy_meV_per_magnetic_atom": -28}, {"order": "spins opposed in 2/3 of the Ta2–Ta2 pairs at 5.77 Å and 1/3 at 7.14 Å", "energy_meV_per_magnetic_atom": -25}, {"order": "spins opposed in 2/3 of the Ta2–Ta2 pairs at 5.77 Å and half at 7.14 Å", "energy_meV_per_magnetic_atom": -19.9}, {"order": "spins opposed in none of the Ta2–Ta2 pairs at 5.77 Å and half at 7.14 Å", "energy_meV_per_magnetic_atom": -15.2}, {"order": "parallel spins", "energy_meV_per_magnetic_atom": 0}]}, "structure": {"cell": {"a": 5.763, "c": 12.631}, "sites": [["Ta", "2a", 0, 0, 0], ["Ta", "2c", "1/3", "2/3", 0.25], ["Ta", "4f", "1/3", "2/3", 0.5024], ["S", "12i", -0.0014, 0.3316, 0.8754]], "relaxed_in": "r²SCAN", "starting_structure": "a guess, made by putting other elements into another crystal's structure, and relaxing or resizing it with learned potentials"}, "ground_state": {"method": "r²SCAN", "program": "dft", "energy_above_hull_meV_per_atom": 0}, "notes_on_the_results": {"notes": ["By their coarse meshes of k-points, the list's energies can be several meV off.", "Spins are parallel out to 5.76 Å, and opposed in all of the Ta2–Ta2 pairs at 7.14 Å and in all at 9.17 Å. The spins form alternating (001) layers, 6.3 Å apart.", "This is the lowest state found from seven collinear starts. The list's distances and energies, per magnetic atom, are from rougher runs with fewer k-points, on the structure relaxed from parallel spins. With the two compared states relaxed and with the full k-points, this state lies 29 meV per magnetic atom below parallel spins. The list leaves out further states, from −13.9 up. The atoms that count as magnetic here are 1/4 of the Ta.", "Calculated moments can open a gap as narrow as this crystal's in one that is really a metal, as r²SCAN's do in TaSe₂, though a real gap may also be wider."]}}